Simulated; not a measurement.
{"property": "structure and energy of a dislocation's core", "host": "AlSb", "host_structure": "zinc-blende", "dislocation": "Frank partial of interstitial type", "burgers_vector": "1/3⟨111⟩, 3.57 Å long", "line": "⟨110⟩", "fault_plane": "{111}", "form": "Al core: 5/7 ring, with every atom fourfold; Sb core: a bonding that the learned potential proposed, split or spread over 8 Å (rings as seen along the line)", "series": "The Frank partial of interstitial type by host and by form, and the dislocations of AlSb.", "cell": "A periodic cell of 312 atoms, 8.7 Å long along the line, has two straight dislocations of opposite sign, joined by a ribbon of extrinsic stacking fault. Each lies 23 Å from the nearest other, and the cell was strained to cancel its mean stress, except along the line. The two cores are chemically unlike, and can carry opposite charges, which shifts each one's electrostatic potential.", "method": "Plane-wave PAW DFT, at 0 K, with no vibrations or spin–orbit coupling. Every run has a cutoff of 330 eV (the middle of its fade, and below the program's default for many elements), with the DFT code's larger frozen core for Sb, and Gaussian smearing of 0.01 eV. r²SCAN relaxed the structures, at its own lattice. The values in HSE06 and a dielectric-dependent r²SCAN hybrid (9.7% exact exchange, which is 1/ε∞ in r²SCAN) are single points on those. Each supercell's energy follows the DFT code's search for lower electronic states, magnetic ones included. Forces are under 0.005 eV/Å on a 1×1×2 k-mesh that is shifted by a quarter step. The final energies and bands are on Γ-centred meshes, of 1×1×6 in r²SCAN, and 1×1×4 in HSE06 and the dielectric-dependent r²SCAN hybrid.", "search": "Classical potentials, fitted to other crystals of this sort or to this one, relaxed 7854 starts from elasticity, some after heating. DFT relaxed 3 of their low or well-known forms. The learned potential PET-MAD then relaxed 480 random leaps from the lowest, and DFT relaxed 6 of its other forms. Only neutral, stoichiometric cells of this period were tried.", "definition": "Energies are for each Å of one dislocation, as the mean of the two. The excess is over the same atoms in the perfect crystal, and depends on this cell. The core's energy is that less the array's anisotropic elastic energy and the fault's, such that a lone dipole of width d along x has 2 E_core + 2 K ln(d/b) + γd. So it depends on the choice of b as the core's radius. The excess volume is the cell's over the crystal's for the same atoms, at the crystal's length along the line.", "known_errors": "This kind of calculation missed its check against measurements. Only 4 of 11 HSE06 level depths were within a factor of 1.5 (median error 61%), and those of partials in CdTe, ZnSe and GaN, which charge each other in these cells, were 680–850% too deep. r²SCAN matched 9 of 11 imaged forms, no better than guessing, missing AlN's edge and GaN's mixed core. Two spacings in CdTe were 1% and 11% too wide. Energies and bond lengths are unchecked. For the lowest forms of 12 partials and Lomer dislocations, a cell with 1.8 times the atoms changed the core's energy by 0.005 eV/Å (2%) on average, and the array's HSE06 gap by 0.05 eV (5%). Split and metallic cores can change several times as much. In 19 random cases, twice as many leaps from another seed found a lower form twice, by up to 0.015 eV/Å (4%), and once missed the first search's, by 0.07 eV/Å (12%). In 58 tests of r²SCAN, PBEsol and RPBE on small cells, these settings gave forces within 0.5% of those at 600 eV with the default cores.", "doubts": ["Some of these results are doubtful; see the notes after them."], "excess_energy_eV_per_ang": {"r²SCAN": 0.825, "HSE06": 0.823, "dielectric-dependent r²SCAN hybrid": 0.853}, "agreement": "They span 0.030 eV/Å, or 4% of their mean size.", "in_r²SCAN": {"core_energy_eV_per_ang": 0.632, "elastic_energy_eV_per_ang": 0.175, "prefactor_K_eV_per_ang": 0.286, "fault_energy_mJ_per_m2": 25, "excess_volume_ang3_per_ang": 0.8, "crystal": {"lattice_ang": {"a": 6.18}, "stiffness_GPa": {"C11": 86, "C12": 40, "C44": 41}}}, "forms": {"starts_that_gave_no_form_of_their_own": {"5/7 ring, with every atom fourfold": "It became another, higher form."}}, "Kohn_Sham_levels": {"about": "In eV above the perfect crystal's valence edge, as the potential at the atoms farthest from the cores places it, and at the mesh's k-points. They include the shifts from the array's strain and its fault. Where has_gap is false, bands overlap or are partly filled. bands has up to four filled and four empty ones that reach into the gap (in a magnetic cell each is one spin's), each as its lowest and highest level, its filling, and at its end nearest mid-gap its shares within 2.3 bonds of the Al core and the Sb core (where an even spread gives 0.11).", "r²SCAN": {"crystal's_gap": 1.52, "highest_filled_level": 0.24, "lowest_empty_level": 0.42, "has_gap": true, "sum_of_the_moments'_sizes_muB": 0.64}, "HSE06": {"crystal's_gap": 1.79, "highest_filled_level": 0.22, "lowest_empty_level": 0.64, "has_gap": true, "sum_of_the_moments'_sizes_muB": 0.74, "bands": [[-0.05, 0.14, 1.0, 0.14, 0.17], [-0.05, 0.14, 1.0, 0.15, 0.17], [0.12, 0.22, 1.0, 0.08, 0.36], [0.12, 0.22, 1.0, 0.08, 0.36], [0.64, 1.36, 0.0, 0.86, 0.0], [0.64, 1.36, 0.0, 0.86, 0.0], [1.42, 1.66, 0.0, 0.13, 0.09], [1.42, 1.66, 0.0, 0.13, 0.09]]}, "dielectric-dependent r²SCAN hybrid": {"crystal's_gap": 1.92, "highest_filled_level": 0.22, "lowest_empty_level": 0.81, "has_gap": true, "sum_of_the_moments'_sizes_muB": 0.81}}, "structure_in_r²SCAN": {"about": "z is along the line, and y normal to {111}. The atoms nearest to a core are given as element, x, y and z in Å from its middle, and Löwdin charge in e (less the cell's mean). Atoms count as bonded within 1.2 times the crystal's bond, and like ones that share no unlike neighbour within 1.22 times their covalent radii's sum and 1.4 bonds (1.5 if both lack a neighbour). A core is named after the element of most of its oddly bonded atoms.", "cell_ang": [[22.73, -23.27, 0.01], [22.6, 23.27, -0.13], [0.0, 0.0, 8.74]], "Al core": {"period_ang": 4.37, "in_8.74_ang_of_line": {"rings_of_3_4_5_or_7_atoms": {"5": 4, "7": 6}, "atoms_without_their_four_usual_neighbours": {"Al bonded to 2 Al and 2 Sb": 4}}, "shortest_and_longest_bonds_ang": {"Al–Sb": [2.59, 2.84], "Al–Al": [2.68, 2.69]}, "least_and_greatest_bond_angle_deg": [84, 136], "least_and_greatest_Voronoi_volume_percent_over_the_crystal's": [-10.3, 9.4], "electron's_potential_energy_around_it_over_the_far_atoms'_eV": 0.01, "atoms": ["Al 0.27 -0.63 8.13 -0.01", "Al 0.28 -0.63 3.77 -0.01", "Al 0.87 0.82 1.57 -0.02", "Al 0.87 0.82 5.95 -0.03", "Sb -2.00 -1.60 2.64 -0.06", "Sb -2.01 -1.60 7.01 -0.06", "Al -3.20 -0.44 0.40 0.08", "Al -3.21 -0.45 4.77 0.08", "Sb 2.08 -2.59 8.54 -0.08", "Sb 2.10 -2.59 4.17 -0.08", "Sb 0.57 3.39 6.50 -0.05", "Sb 0.57 3.39 2.12 -0.05", "Sb 3.47 0.56 1.95 -0.04", "Sb 3.48 0.56 6.33 -0.04", "Sb -3.14 2.38 4.49 -0.08", "Sb -3.14 2.38 0.12 -0.08", "Al -0.84 3.93 4.33 0.08", "Al -0.84 3.94 8.70 0.08", "Al 3.48 -2.03 1.99 0.07", "Al 3.49 -2.03 6.37 0.07", "Al -1.95 -4.36 2.46 0.08", "Al -1.95 -4.36 6.83 0.08", "Al 4.62 1.43 4.15 0.06", "Al 4.63 1.42 8.52 0.06"]}, "Sb core": {"period_ang": 8.74, "in_8.74_ang_of_line": {"rings_of_3_4_5_or_7_atoms": {"5": 5, "7": 9}, "atoms_without_their_four_usual_neighbours": {"Sb bonded to 2 Al and 1 Sb": 2, "Sb bonded to 3 Al and 1 Sb": 4}}, "shortest_and_longest_bonds_ang": {"Al–Sb": [2.61, 2.84], "Sb–Sb": [2.82, 2.9]}, "least_and_greatest_bond_angle_deg": [82, 139], "least_and_greatest_Voronoi_volume_percent_over_the_crystal's": [-6.6, 14.4], "electron's_potential_energy_around_it_over_the_far_atoms'_eV": -0.01, "atoms": ["Sb -0.41 0.34 3.62 -0.10", "Sb -0.41 0.36 8.04 -0.10", "Al 0.15 -1.83 2.16 0.02", "Al 0.21 -1.87 6.71 0.02", "Sb 0.16 2.75 6.65 0.04", "Sb 0.14 2.75 2.27 0.03", "Sb 1.52 -2.56 4.44 -0.04", "Sb 1.73 -2.55 0.10 -0.05", "Al -3.08 0.63 3.99 0.05", "Al -3.08 0.66 8.37 0.05", "Sb -1.97 -3.39 1.42 0.02", "Sb -1.96 -3.42 7.25 0.03", "Al -0.95 3.86 4.43 0.03", "Al -0.95 3.87 0.06 0.03", "Al 2.82 2.87 2.24 0.07", "Al 2.83 2.87 6.61 0.07", "Al 3.95 -1.17 4.43 0.09", "Al 4.07 -1.14 0.06 0.07", "Sb 3.96 1.67 4.42 -0.07", "Sb 3.98 1.69 0.05 -0.07", "Sb -4.39 -0.13 6.22 -0.06", "Sb -4.41 -0.12 1.84 -0.05", "Sb -3.49 3.24 4.28 -0.08", "Sb -3.49 3.26 8.65 -0.08"]}}, "notes_on_the_results": {"doubts": ["A core is split or spread over 8 Å, so its parts lie nearer to the other dislocation than its middle does, and its energy depends on this cell more than a compact one's."]}, "run_times": ["r²SCAN relaxations of a clean dipole's atoms and cell, in the DFT code, 9 runs (312 atoms): 1,829 to 2,388 s each on 16 vCPUs (AMD EPYC).", "r²SCAN band edges of a clean dipole, in the DFT code, 2 runs (312 atoms): 238 to 353 s each on 16 vCPUs (AMD EPYC).", "r²SCAN band edges of a clean dipole, in the DFT code (312 atoms): 85 s on one H200.", "r²SCAN single point of a clean dipole, with a search for lower electronic states, in the DFT code (312 atoms): 51 s on one H200.", "HSE06 single point of a clean dipole, with a search for lower electronic states, in the DFT code (312 atoms): 43 s on one H200.", "dielectric-dependent r²SCAN hybrid single point of a clean dipole, with a search for lower electronic states, in the DFT code (312 atoms): 68 s on one H100.", "r²SCAN relaxations of the stacking fault alone, in the DFT code (14 atoms): 60 s on 8 vCPUs (AMD EPYC).", "a search for other forms of the cores, with the learned potential PET-MAD, 3 runs (312 atoms): 486 to 560 s each on 16 vCPUs (AMD EPYC).", "r²SCAN single point of the perfect supercell, with a search for lower electronic states, in the DFT code (288 atoms): 20 s on one H200.", "HSE06 single point of the perfect supercell, with a search for lower electronic states, in the DFT code (288 atoms): 28 s on one H200.", "dielectric-dependent r²SCAN hybrid single point of the perfect supercell, with a search for lower electronic states, in the DFT code (288 atoms): 38 s on one H200."]}